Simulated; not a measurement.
{"material": "I4₁/amd TiO₂(101) on F-43m ZnS(110)", "family": "junctions of semiconductors and insulators", "design": {"substrate": "ZnS", "film": "TiO2 I4_1/amd", "fit": 1}, "method": "One abrupt interface between two stoichiometric slabs in vacuum, at 0 K, with the film strained to the substrate. Indices are on the axes of each space group's standard setting. Each crystal was relaxed beforehand in r²SCAN+rVV10 in VASP. The learned potential PET-MAD ranked its faces and endings, and with D3 chose the arrangement, and but for magnetic metals and some other magnets set the film's thinning and inner displacements and each slab's far face, which DFT holds as they are. r²SCAN+rVV10 in our DFT code (PAW, 480 eV, dipole correction) relaxed up to 6 Å on each side of the interface, and the same atoms of each slab alone, for up to three pairs of endings. The values are those of the pair with the highest work of separation less the cost of its two cuts, which is the potential's less what the bare slabs gain in DFT. Band edges are those of the unstrained bulk crystals in HSE06, plus any spin–orbit shift from r²SCAN in VASP, lined up by the atoms' potentials in each slab's middle, and followed to the interface along any field there.", "check_against_measurements": {"summary": "The valence offsets were compared with published measurements on 103 pairs, whatever face was measured, and the conduction offsets on 40, many of them derived from measured gaps. They were 0.91 and 0.93 eV off (root mean square). Half of the valence offsets were within 0.38 eV, but 19 missed by over 1 eV, and the worst by 3.9 eV. Sorted afterwards, those with a face that is said to be made neutral by a partly filled plane, or with a warning of a field, did no better than predicting no change, and those with a gap of over 6 eV were about 1.2 eV off. The work and the dipole are unchecked. About a fifth of the library was added after this comparison: most of its magnets, ordered alloys and semimetals, every crystal of over 24 atoms, and those with Pr, Nd or a noble gas.", "properties": {"valence offset": {"bar": "missed, with a mean error in a change of 0.92 eV, against a bar of 0.35 and 1.76 for predicting no change", "least_change_taken_as_resolved": "0.95 eV"}, "conduction offset": {"bar": "missed, with a mean error in a change of 0.70 eV, against a bar of 0.35 and 1.42 for predicting no change", "least_change_taken_as_resolved": "0.95 eV"}}}, "known_limit": "Our DFT code often warns that a k-mesh, which is shifted off Γ, lacks the crystal's symmetry. For 107 bulk crystals with that warning, the HSE06 gaps were within 0.1 eV of VASP's. Its effect on the slabs is untested.", "warnings": ["Nothing tests how far the two crystals would react in time, or whether this interface could be grown. Other faces, endings or oxygen contents can give very different values."], "substrate": {"formula": "ZnS", "space_group": "F-43m", "lattice_lengths_A": [5.37, 5.37, 5.37], "face": "(110)", "cells_in_the_ending": 1, "outer_planes_before_relaxing": "ZnS, ZnS at 1.9 Å", "on_the_relaxed_bare_face": "each element's outermost atom lies at a depth of 0.0 Å for S and 0.6 Å for Zn", "hse06_gap_eV": 3.4, "r2scan_rvv10_gap_without_spin_orbit_coupling_eV": 2.7, "spin_orbit_coupling_included": true, "bare_ionisation_energy_eV": 6.8, "bare_electron_affinity_eV": 3.39}, "film": {"formula": "TiO2", "space_group": "I4_1/amd", "lattice_lengths_A": [3.785, 3.785, 9.516], "face": "(101)", "cells_in_the_ending": 1, "outer_planes_before_relaxing": "O, TiO at 0.8 Å, TiO at 1.5 Å, O at 2.3 Å", "on_the_relaxed_bare_face": "each element's outermost atom lies at a depth of 0.0 Å for O and 0.9 Å for Ti", "note": "The lattice lengths are the unstrained crystal's, and the bare levels the strained film's.", "hse06_gap_eV": 3.59, "r2scan_rvv10_gap_without_spin_orbit_coupling_eV": 2.48, "spin_orbit_coupling_included": false, "bare_ionisation_energy_eV": 8.64, "bare_electron_affinity_eV": 5.04}, "fit": "2 cells of TiO₂(101) on 2 of ZnS(110), with [010] along [1-10], in 40.8 Å² and 112 atoms; the film is strained by +4.9% and +0.3% in the plane and −2.2% along its normal", "values": {"valence_offset_eV": -2.12, "conduction_offset_eV": -1.93, "work_of_separation_J_per_m2": 0.97, "shortest_distance_across_A": 2.01, "interface_dipole_eV": -0.28, "alignment": "staggered (type II), with the lower conduction edge in TiO₂ and the higher valence edge in ZnS"}, "standard_errors": {}, "definitions": {"valence_offset_eV": "The film's valence edge less the substrate's.", "conduction_offset_eV": "The film's conduction edge less the substrate's.", "work_of_separation_J_per_m2": "The energy to part the interface into two relaxed slabs, with the film still strained.", "shortest_distance_across_A": "The shortest distance between an atom of the substrate and one of the film.", "interface_dipole_eV": "How far joining raises the film's levels against the substrate's, from where a common vacuum level puts them."}, "search": ["the learned potential PET-MAD, with D3's dispersion, relaxed 32 placings, and has a work of separation of 0.99 J/m² for this one", "ZnS ends, before relaxing and in one cell of its face, in ZnS, ZnS at 1.9 Å", "TiO₂ ends, before relaxing and in one cell of its face, in O, TiO at 0.8 Å, TiO at 1.5 Å, O at 2.3 Å"], "other_endings": [], "bonding": "shortest distance across 2.01 Å (O–Zn, the film's atom first); contacts within 1.17 times their covalent radii and 0.7 Å of both atoms' shortest: O–Zn 4.9 per nm² at 2.01 Å, Ti–S 4.9 per nm² at 2.64 Å", "structure": {"cell_A": [[3.798, 0.0, 0.0], [0.0, 10.741, 0.0], [0.0, 0.0, 51.2]], "symbols": "Zn S Zn S Zn S Zn S Zn S Zn S Zn S Zn S Zn S Zn S Zn S Zn S Zn S Zn S Zn S Zn S Zn S Zn S Zn S Zn S O Ti O O Ti O O Ti O O Ti O O Ti O O Ti O O Ti O O Ti O O Ti O O Ti O O Ti O O Ti O O Ti O O Ti O O Ti O O Ti O O Ti O O Ti O O Ti O O Ti O O Ti O O Ti O O Ti O O Ti O", "substrate_atoms": 40, "positions_from_the_learned_potential_A": [[1.9, 3.07, 7.07], [3.8, 4.12, 6.51], [0.0, 10.74, 8.45], [1.9, 1.34, 8.55], [1.9, 2.7, 10.46], [0.0, 4.05, 10.41], [3.8, 5.37, 12.33], [1.9, 1.34, 12.33], [1.9, 2.69, 14.23], [3.8, 4.03, 14.23], [0.0, 0.0, 16.12], [1.9, 1.34, 16.12], [1.9, 2.69, 18.02], [0.0, 4.03, 18.02], [3.76, 10.74, 19.93], [1.86, 1.34, 19.91], [1.97, 2.66, 21.82], [0.04, 4.01, 21.8], [0.45, 10.74, 23.62], [2.36, 1.37, 23.68], [1.9, 8.44, 7.07], [3.8, 9.49, 6.51], [0.0, 5.37, 8.45], [1.9, 6.71, 8.55], [1.9, 8.07, 10.46], [0.0, 9.42, 10.41], [3.8, 10.74, 12.33], [1.9, 6.71, 12.33], [1.9, 8.06, 14.23], [3.8, 9.4, 14.23], [0.0, 5.37, 16.12], [1.9, 6.71, 16.12], [1.9, 8.06, 18.02], [0.0, 9.4, 18.02], [0.04, 5.37, 19.93], [1.94, 6.71, 19.91], [1.83, 8.03, 21.83], [3.76, 9.38, 21.81], [3.35, 5.37, 23.62], [1.44, 6.73, 23.68], [0.95, 5.77, 44.69], [0.95, 7.36, 43.82], [2.85, 7.92, 43.98], [0.95, 9.42, 43.42], [2.85, 9.84, 43.33], [0.95, 6.37, 42.34], [2.85, 9.5, 41.31], [0.95, 5.93, 40.47], [2.85, 6.36, 40.3], [0.95, 7.87, 39.92], [2.85, 8.28, 39.74], [0.95, 4.79, 38.99], [2.85, 7.99, 37.86], [2.85, 9.87, 37.1], [2.85, 4.91, 36.93], [0.95, 6.4, 36.48], [2.85, 6.81, 36.31], [2.85, 8.69, 35.55], [2.85, 6.52, 34.42], [2.85, 8.41, 33.66], [0.95, 8.81, 33.49], [0.95, 4.94, 33.04], [2.85, 5.35, 32.87], [2.85, 7.23, 32.11], [2.85, 5.06, 30.98], [2.85, 6.94, 30.22], [0.97, 7.34, 30.04], [2.87, 8.85, 29.65], [0.96, 9.25, 29.48], [2.91, 5.75, 28.68], [1.06, 8.94, 27.58], [2.87, 5.49, 26.78], [1.03, 5.9, 26.64], [2.95, 7.41, 26.17], [1.0, 7.9, 26.04], [0.82, 9.62, 25.25], [2.85, 0.39, 44.69], [2.85, 1.99, 43.82], [0.95, 2.54, 43.98], [2.85, 4.05, 43.42], [0.95, 4.47, 43.33], [2.85, 0.99, 42.34], [0.95, 4.13, 41.31], [2.85, 0.56, 40.47], [0.95, 0.99, 40.3], [2.85, 2.5, 39.92], [0.95, 2.91, 39.74], [2.85, 10.16, 38.99], [0.95, 2.62, 37.86], [0.95, 4.5, 37.1], [0.95, 10.28, 36.93], [2.85, 1.03, 36.48], [0.95, 1.44, 36.31], [0.95, 3.32, 35.55], [0.95, 1.15, 34.42], [0.95, 3.04, 33.66], [2.85, 3.44, 33.49], [2.85, 10.31, 33.04], [0.95, 10.72, 32.87], [0.95, 1.86, 32.11], [0.95, 10.43, 30.98], [0.95, 1.57, 30.22], [2.83, 1.97, 30.04], [0.93, 3.48, 29.65], [2.85, 3.88, 29.47], [0.88, 0.38, 28.68], [2.74, 3.57, 27.58], [0.94, 0.11, 26.78], [2.77, 0.53, 26.64], [0.85, 2.04, 26.17], [2.8, 2.53, 26.04], [2.98, 4.25, 25.25]], "relaxed_positions_A": [[1.9, 3.07, 7.07], [3.8, 4.12, 6.51], [0.0, 10.74, 8.45], [1.9, 1.34, 8.55], [1.9, 2.7, 10.46], [0.0, 4.05, 10.41], [3.8, 5.37, 12.33], [1.9, 1.34, 12.33], [1.9, 2.69, 14.23], [3.8, 4.03, 14.23], [0.0, 0.0, 16.12], [1.9, 1.34, 16.12], [1.9, 2.69, 18.02], [0.0, 4.03, 18.02], [3.76, 10.74, 19.92], [1.86, 1.34, 19.92], [1.97, 2.67, 21.82], [0.04, 4.02, 21.81], [0.47, 10.74, 23.62], [2.37, 1.38, 23.7], [1.9, 8.44, 7.07], [3.8, 9.49, 6.51], [0.0, 5.37, 8.45], [1.9, 6.71, 8.55], [1.9, 8.07, 10.46], [0.0, 9.42, 10.41], [3.8, 10.74, 12.33], [1.9, 6.71, 12.33], [1.9, 8.06, 14.23], [3.8, 9.4, 14.23], [0.0, 5.37, 16.12], [1.9, 6.71, 16.12], [1.9, 8.06, 18.02], [0.0, 9.4, 18.02], [0.04, 5.37, 19.92], [1.94, 6.71, 19.92], [1.83, 8.04, 21.82], [3.76, 9.39, 21.81], [3.33, 5.37, 23.62], [1.43, 6.75, 23.7], [0.95, 5.74, 44.71], [0.95, 7.34, 43.84], [2.85, 7.89, 44.01], [0.95, 9.4, 43.44], [2.85, 9.82, 43.35], [0.95, 6.34, 42.36], [2.85, 9.47, 41.34], [0.95, 5.9, 40.49], [2.85, 6.34, 40.32], [0.95, 7.84, 39.94], [2.85, 8.25, 39.77], [0.95, 4.76, 39.01], [2.85, 7.96, 37.88], [2.85, 9.85, 37.12], [2.85, 4.88, 36.95], [0.95, 6.38, 36.5], [2.85, 6.78, 36.33], [2.85, 8.67, 35.57], [2.85, 6.5, 34.44], [2.85, 8.38, 33.68], [0.95, 8.78, 33.51], [0.95, 4.91, 33.06], [2.85, 5.32, 32.89], [2.85, 7.2, 32.13], [2.85, 5.03, 31.0], [2.85, 6.91, 30.24], [0.97, 7.32, 30.07], [2.87, 8.82, 29.65], [0.96, 9.23, 29.48], [2.91, 5.73, 28.7], [1.05, 8.94, 27.59], [2.88, 5.49, 26.79], [1.03, 5.92, 26.66], [2.95, 7.41, 26.17], [1.0, 7.9, 26.04], [0.82, 9.64, 25.27], [2.85, 0.37, 44.71], [2.85, 1.97, 43.84], [0.95, 2.52, 44.01], [2.85, 4.03, 43.44], [0.95, 4.45, 43.35], [2.85, 0.97, 42.36], [0.95, 4.1, 41.34], [2.85, 0.53, 40.49], [0.95, 0.97, 40.32], [2.85, 2.47, 39.94], [0.95, 2.88, 39.77], [2.85, 10.13, 39.01], [0.95, 2.59, 37.88], [0.95, 4.47, 37.12], [0.95, 10.25, 36.95], [2.85, 1.01, 36.5], [0.95, 1.41, 36.33], [0.95, 3.3, 35.57], [0.95, 1.12, 34.44], [0.95, 3.01, 33.68], [2.85, 3.41, 33.51], [2.85, 10.28, 33.06], [0.95, 10.69, 32.89], [0.95, 1.83, 32.13], [0.95, 10.4, 31.0], [0.95, 1.54, 30.24], [2.83, 1.95, 30.07], [0.93, 3.45, 29.65], [2.85, 3.86, 29.48], [0.89, 0.36, 28.7], [2.75, 3.57, 27.59], [0.92, 0.12, 26.79], [2.77, 0.55, 26.66], [0.85, 2.04, 26.17], [2.8, 2.53, 26.04], [2.99, 4.27, 25.27]], "largest_force_eV_per_A": 0.054}, "run_times": ["structure search with the learned potential PET-MAD and D3 (112 atoms): 259 s on 16 vCPUs (AMD EPYC).", "r²SCAN+rVV10 potentials and edges of a bulk crystal in our DFT code, 2 runs (2 to 6 atoms): 4 to 7 s each on 16 vCPUs (AMD EPYC, Intel Xeon).", "HSE06 band edges of a bulk crystal in our DFT code, 2 runs (2 to 6 atoms): 8 to 9 s each on 16 vCPUs (AMD EPYC, Intel Xeon).", "r²SCAN+rVV10 relaxation of a slab in our DFT code, 3 runs (40 to 112 atoms): 17 to 154 s each on 16 vCPUs (AMD EPYC).", "r²SCAN+rVV10 single point of a slab in our DFT code, 3 runs (40 to 112 atoms): 13 to 99 s each on 16 vCPUs (AMD EPYC)."]}